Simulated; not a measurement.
{"material": "Fm-3m ThN(100) on C2/m Al₂O₃(100)", "family": "metals on semiconductors and insulators", "design": {"substrate": "Al2O3 C2/m", "film": "ThN", "fit": 1}, "method": "One abrupt interface between two stoichiometric slabs in vacuum, at 0 K, with the film strained to the substrate. Indices are on the axes of each space group's standard setting. Each crystal was relaxed beforehand in r²SCAN+rVV10 in VASP. The learned potential PET-MAD ranked its faces and endings, and with D3 chose the arrangement, and but for magnetic metals and some other magnets set the film's thinning and inner displacements and each slab's far face, which DFT holds as they are. r²SCAN+rVV10 in our DFT code (PAW, 480 eV, dipole correction) relaxed up to 6 Å on each side of the interface, and the same atoms of each slab alone, for up to three pairs of endings. The values are those of the pair with the highest work of separation less the cost of its two cuts, which is the potential's less what the bare slabs gain in DFT. Band edges are those of the unstrained bulk crystals in HSE06, plus any spin–orbit shift from r²SCAN in VASP, lined up by the atoms' potentials in each slab's middle, and followed to the interface along any field there.", "check_against_measurements": {"summary": "The barriers were compared with published measurements on 249 pairs, whatever face was measured and with a pair's two barriers related by its measured gap, and were 0.45 eV off for electrons and 0.53 for holes (root mean square), with the largest misses on wide gaps. Their differences between two substrates under one metal beat predicting none, though for electrons only narrowly without the gaps of over 5 eV, but those between two metals on one substrate didn't: they were 0.44 eV off against 0.38, though 70% of those measured at 0.2 eV or more had the right sign. The works were compared with those of 62 pairs, mostly from liquid drops on ceramics or glass and then raised by 28% (the median by which the solid metals' calculated surface energies exceed their liquids' measured surface tensions), and were 0.76 J/m² too high on average, most of all on nitrides, SiC and diamond, and their differences were worse than predicting none (1.04 against 0.54 J/m²). The dipole is unchecked. Where two metals' barriers were calculated to differ by 0.65 eV or more, the measured difference was typically a third of that, so a ranking of metals is the calculation's, and may not hold in real contacts. The 25 electron barriers that were calculated at 0.6 eV or less, with 1.5 eV or more for holes, were 0.5 eV too low on average. About a fifth of the library was added after this comparison: most of its magnets, ordered alloys and semimetals, every crystal of over 24 atoms, and those with Pr, Nd or a noble gas. Eleven electron barriers with those metals, seven of them Cr's, were then 0.77 eV off, or 0.43 without Cr on BN, which was 2.2 eV too low. Three more were stopped unfinished.", "properties": {"electron barrier": {"bar": "missed, with an error in a change of substrate of 0.63 eV, against a bar of 0.40 and 1.31 for predicting no change", "least_change_taken_as_resolved": "0.65 eV"}, "hole barrier": {"bar": "missed, with an error in a change of substrate of 0.80 eV, against a bar of 0.40 and 1.71 for predicting no change", "least_change_taken_as_resolved": "0.8 eV"}}, "failed": {"a barrier's change between two metals on one substrate": "an error of 0.44 eV, against a bar of 0.40 and 0.38 for predicting no change", "work of separation": "an error in a change of 1.04 J/m², against a bar of 0.45 and 0.54 for predicting no change"}}, "known_limit": "Against measurements of liquid metals on crystals with a gap, this method's works of separation did worse than predicting no change. They are those of ideal, clean faces, and can be many times the measured ones, above all on diamond, SiC and nitrides. Our DFT code often warns that a k-mesh, which is shifted off Γ, lacks the crystal's symmetry. For 107 bulk crystals with that warning, the HSE06 gaps were within 0.1 eV of VASP's. Its effect on the slabs is untested.", "warnings": ["Nothing tests how far the two crystals would react in time, or whether this interface could be grown. Other faces, endings or oxygen contents can give very different values."], "substrate": {"formula": "Al2O3", "space_group": "C2/m", "lattice_lengths_A": [11.754, 2.903, 5.61], "face": "(100)", "cells_in_the_ending": 1, "outer_planes_before_relaxing": "AlO₂, Al at 0.9 Å, O₂ at 2.0 Å", "on_the_relaxed_bare_face": "each element's outermost atom lies at a depth of 0.0 Å for O and 0.3 Å for Al", "hse06_gap_eV": 6.64, "r2scan_rvv10_gap_without_spin_orbit_coupling_eV": 5.57, "spin_orbit_coupling_included": false, "bare_ionisation_energy_eV": 7.94, "bare_electron_affinity_eV": 1.3}, "film": {"formula": "ThN", "space_group": "Fm-3m", "lattice_lengths_A": [5.16, 5.16, 5.16], "face": "(100)", "cells_in_the_ending": 1, "outer_planes_before_relaxing": "ThN, ThN at 2.6 Å", "on_the_relaxed_bare_face": "each element's outermost atom lies at a depth of 0.0 Å for N and 0.1 Å for Th", "note": "The lattice lengths are the unstrained crystal's, and the bare levels the strained film's.", "bare_work_function_eV": 2.36}, "fit": "5 cells of ThN(100) on 4 of Al₂O₃(100), with [031] along [021], in 65.1 Å² and 210 atoms; the film is strained by +0.6% and −2.8% in the plane and +1.0% along its normal", "values": {"electron_barrier_eV": 0.96, "hole_barrier_eV": 5.68, "work_of_separation_J_per_m2": 0.86, "shortest_distance_across_A": 1.96, "interface_dipole_eV": 0.11}, "standard_errors": {}, "definitions": {"electron_barrier_eV": "The substrate's conduction edge less the Fermi level.", "hole_barrier_eV": "The Fermi level less the substrate's valence edge.", "work_of_separation_J_per_m2": "The energy to part the interface into two relaxed slabs, with the film still strained.", "shortest_distance_across_A": "The shortest distance between an atom of the substrate and one of the film.", "interface_dipole_eV": "How far joining raises the film's levels against the substrate's, from where a common vacuum level puts them."}, "search": ["the learned potential PET-MAD, with D3's dispersion, relaxed 32 placings, and has a work of separation of 0.97 J/m² for this one", "Al₂O₃ ends, before relaxing and in one cell of its face, in AlO₂, Al at 0.9 Å, O₂ at 2.0 Å", "ThN ends, before relaxing and in one cell of its face, in ThN, ThN at 2.6 Å"], "other_endings": [], "bonding": "shortest distance across 1.96 Å (N–Al, the film's atom first); contacts within 1.17 times their covalent radii and 0.7 Å of both atoms' shortest: N–Al 1.5 per nm² at 1.96 Å, Th–O 6.1 per nm² at 2.79–2.84 Å, Th–Al 4.6 per nm² at 3.24–3.36 Å", "structure": {"cell_A": [[5.806, 5.61, 0.0], [-5.806, 5.61, 0.0], [0.0, 0.0, 48.0]], "symbols": "O O Al Al O O Al Al O O O O Al Al O O Al Al O O O O Al Al O O Al Al O O O O Al Al O O Al Al O O O O Al Al O O Al Al O O O O Al Al O O Al Al O O O O Al Al O O Al Al O O O O Al Al O O Al Al O O O O Al Al O O Al Al O O O O Al Al O O Al Al O O O O Al Al O O Al Al O O O O Al Al O O Al Al O O O O Al Al O O Al Al O O O O Al Al O O Al Al O O O O Al Al O O Al Al O O O O Al Al O O Al Al O O Th N Th N Th N Th N Th N Th N Th N Th N Th N Th N Th N Th N Th N Th N Th N Th N Th N Th N Th N Th N Th N Th N Th N Th N Th N", "substrate_atoms": 160, "positions_from_the_learned_potential_A": [[-1.45, 6.75, 7.07], [4.35, 4.31, 7.1], [2.9, 5.53, 7.33], [-1.45, 8.33, 7.91], [-2.9, 8.31, 8.92], [2.9, 5.56, 9.15], [4.35, 5.52, 10.11], [-2.9, 8.41, 10.81], [-1.45, 9.57, 10.9], [-1.45, 7.06, 11.0], [-2.9, 8.25, 12.75], [-0.0, 5.72, 12.88], [-1.45, 6.89, 12.92], [2.9, 4.16, 13.69], [-1.45, 9.72, 14.67], [-1.45, 7.02, 14.78], [-2.9, 6.97, 15.76], [4.35, 4.23, 16.53], [2.9, 5.41, 16.57], [-0.0, 8.49, 16.7], [-1.45, 9.67, 18.45], [-1.45, 7.14, 18.58], [-2.9, 8.32, 18.62], [4.35, 5.59, 19.39], [2.9, 5.54, 20.37], [2.9, 2.83, 20.48], [-1.45, 8.39, 21.46], [-2.9, 5.66, 22.23], [-1.45, 6.84, 22.27], [4.35, 4.31, 22.4], [2.92, 5.46, 24.17], [-0.01, 8.61, 24.28], [-1.46, 9.75, 24.32], [-2.95, 7.02, 25.13], [-1.44, 6.96, 26.03], [4.36, 4.24, 26.26], [-0.02, 9.82, 27.27], [-1.39, 6.92, 27.81], [0.02, 8.18, 28.05], [0.08, 5.74, 28.04], [-4.35, 6.75, 7.07], [1.45, 4.31, 7.1], [0.0, 5.53, 7.33], [1.45, 2.72, 7.91], [0.0, 2.7, 8.92], [0.0, 5.56, 9.15], [1.45, 5.52, 10.11], [0.0, 2.8, 10.81], [1.45, 3.97, 10.9], [1.45, 1.45, 11.0], [0.0, 2.64, 12.75], [-2.9, 5.72, 12.88], [-4.35, 6.89, 12.92], [0.0, 4.16, 13.69], [1.45, 4.11, 14.67], [1.45, 1.41, 14.78], [-0.0, 1.36, 15.76], [1.45, 4.23, 16.53], [-0.0, 5.41, 16.57], [2.9, 2.88, 16.7], [1.45, 4.06, 18.45], [1.45, 1.53, 18.58], [-0.0, 2.71, 18.62], [1.45, 5.59, 19.39], [0.0, 5.54, 20.37], [-0.0, 2.83, 20.48], [1.45, 2.78, 21.46], [0.0, 0.05, 22.23], [-4.35, 6.84, 22.27], [1.45, 4.31, 22.4], [-0.0, 5.46, 24.17], [2.9, 2.95, 24.33], [1.47, 4.12, 24.31], [0.06, 1.4, 25.14], [-4.35, 6.99, 26.23], [1.5, 4.22, 26.24], [2.92, 4.21, 27.28], [-4.35, 7.01, 28.3], [-2.78, 8.25, 28.2], [-2.85, 5.68, 28.19], [1.45, 6.75, 7.07], [-4.35, 4.31, 7.1], [0.0, 11.14, 7.33], [1.45, 8.33, 7.91], [0.0, 8.31, 8.92], [0.0, 11.17, 9.15], [-4.35, 5.52, 10.11], [0.0, 8.41, 10.81], [1.45, 9.57, 10.9], [1.45, 7.06, 11.0], [0.0, 8.25, 12.75], [2.9, 5.72, 12.88], [1.45, 6.89, 12.92], [-0.0, 9.77, 13.69], [1.45, 9.72, 14.67], [1.45, 7.02, 14.78], [-0.0, 6.97, 15.76], [-4.35, 4.23, 16.53], [-0.0, 11.02, 16.57], [-2.9, 2.88, 16.7], [1.45, 9.67, 18.45], [1.45, 7.14, 18.58], [-0.0, 8.32, 18.62], [-4.35, 5.59, 19.39], [-0.0, 11.15, 20.37], [-0.0, 8.44, 20.48], [1.45, 8.39, 21.46], [0.0, 5.66, 22.23], [1.45, 6.84, 22.27], [-4.35, 4.31, 22.4], [0.01, 11.11, 24.2], [-2.9, 3.0, 24.29], [1.44, 9.78, 24.31], [-0.03, 7.02, 24.97], [1.45, 6.98, 25.9], [-4.4, 4.26, 26.24], [-2.92, 4.22, 27.14], [1.46, 7.01, 27.65], [2.83, 8.27, 28.0], [2.89, 5.84, 28.08], [4.35, 6.75, 7.07], [-1.45, 4.31, 7.1], [-2.9, 5.53, 7.33], [-1.45, 2.72, 7.91], [2.9, 8.31, 8.92], [-2.9, 5.56, 9.15], [-1.45, 5.52, 10.11], [2.9, 8.41, 10.81], [-1.45, 3.97, 10.9], [-1.45, 1.45, 11.0], [2.9, 8.25, 12.75], [-0.0, 0.11, 12.88], [4.35, 6.89, 12.92], [-2.9, 4.16, 13.69], [-1.45, 4.11, 14.67], [-1.45, 1.41, 14.78], [2.9, 6.97, 15.76], [-1.45, 4.23, 16.53], [-2.9, 5.41, 16.57], [-0.0, 2.88, 16.7], [-1.45, 4.06, 18.45], [-1.45, 1.53, 18.58], [2.9, 8.32, 18.62], [-1.45, 5.59, 19.39], [-2.9, 5.54, 20.37], [-2.9, 2.83, 20.48], [-1.45, 2.78, 21.46], [2.9, 5.66, 22.23], [4.35, 6.84, 22.27], [-1.45, 4.31, 22.4], [-2.92, 5.5, 24.2], [0.02, 2.96, 24.34], [-1.44, 4.14, 24.29], [2.94, 7.02, 24.97], [4.35, 7.01, 26.03], [-1.45, 4.24, 26.2], [0.02, 4.2, 27.14], [-1.5, 1.48, 27.81], [-0.05, 2.73, 28.17], [-0.12, 0.17, 28.21], [-2.04, 8.13, 40.93], [-0.87, 5.89, 40.85], [-0.88, 5.89, 38.39], [-2.04, 8.14, 38.53], [-2.04, 8.13, 35.86], [-0.88, 5.89, 35.86], [-0.9, 5.89, 33.37], [-2.03, 8.15, 33.23], [-2.05, 8.22, 30.82], [-0.89, 5.95, 30.88], [1.45, 7.01, 40.93], [2.61, 4.77, 40.85], [2.61, 4.77, 38.39], [1.45, 7.01, 38.53], [1.44, 7.01, 35.86], [2.6, 4.77, 35.86], [2.58, 4.75, 33.39], [1.44, 7.01, 33.15], [1.45, 7.01, 30.83], [2.53, 4.76, 30.94], [-3.2, 4.77, 40.93], [-2.04, 2.53, 40.85], [-2.04, 2.52, 38.39], [-3.2, 4.77, 38.53], [-3.2, 4.77, 35.86], [-2.04, 2.52, 35.86], [-2.02, 2.52, 33.37], [-3.18, 4.78, 33.16], [-3.15, 4.78, 30.72], [-2.02, 2.47, 30.87], [0.28, 3.65, 40.93], [1.45, 1.41, 40.85], [1.45, 1.4, 38.39], [0.28, 3.65, 38.53], [0.28, 3.65, 35.86], [1.44, 1.4, 35.86], [1.44, 1.4, 33.35], [0.26, 3.64, 33.16], [0.24, 3.63, 30.72], [1.45, 1.41, 30.37], [4.93, 5.89, 40.93], [0.29, 9.26, 40.85], [0.28, 9.26, 38.39], [4.93, 5.89, 38.53], [4.93, 5.89, 35.86], [0.28, 9.26, 35.86], [0.31, 9.27, 33.39], [4.92, 5.88, 33.24], [4.94, 5.81, 30.83], [0.37, 9.26, 30.93]], "relaxed_positions_A": [[-1.45, 6.75, 7.07], [4.35, 4.31, 7.1], [2.9, 5.53, 7.33], [-1.45, 8.33, 7.91], [-2.9, 8.31, 8.92], [2.9, 5.56, 9.15], [4.35, 5.52, 10.11], [-2.9, 8.41, 10.81], [-1.45, 9.57, 10.9], [-1.45, 7.06, 11.0], [-2.9, 8.25, 12.75], [0.0, 5.72, 12.88], [-1.45, 6.89, 12.92], [2.9, 4.16, 13.69], [-1.45, 9.72, 14.67], [-1.45, 7.02, 14.78], [-2.9, 6.97, 15.76], [4.35, 4.23, 16.53], [2.9, 5.41, 16.57], [0.0, 8.49, 16.7], [-1.45, 9.67, 18.45], [-1.45, 7.14, 18.58], [-2.9, 8.32, 18.62], [4.35, 5.59, 19.39], [2.9, 5.54, 20.37], [2.9, 2.83, 20.48], [-1.45, 8.39, 21.46], [-2.9, 5.66, 22.23], [-1.45, 6.84, 22.27], [4.35, 4.31, 22.4], [2.92, 5.47, 24.15], [-0.02, 8.6, 24.25], [-1.46, 9.75, 24.35], [-2.95, 7.02, 25.14], [-1.45, 6.97, 26.03], [4.35, 4.24, 26.24], [-0.02, 9.84, 27.27], [-1.4, 6.94, 27.85], [0.03, 8.2, 27.99], [0.08, 5.76, 27.99], [-4.35, 6.75, 7.07], [1.45, 4.31, 7.1], [0.0, 5.53, 7.33], [1.45, 2.72, 7.91], [0.0, 2.7, 8.92], [0.0, 5.56, 9.15], [1.45, 5.52, 10.11], [0.0, 2.8, 10.81], [1.45, 3.97, 10.9], [1.45, 1.45, 11.0], [0.0, 2.64, 12.75], [-2.9, 5.72, 12.88], [-4.35, 6.89, 12.92], [0.0, 4.16, 13.69], [1.45, 4.11, 14.67], [1.45, 1.41, 14.78], [0.0, 1.36, 15.76], [1.45, 4.23, 16.53], [0.0, 5.41, 16.57], [2.9, 2.88, 16.7], [1.45, 4.06, 18.45], [1.45, 1.53, 18.58], [0.0, 2.71, 18.62], [1.45, 5.59, 19.39], [0.0, 5.54, 20.37], [0.0, 2.83, 20.48], [1.45, 2.78, 21.46], [0.0, 0.05, 22.23], [-4.35, 6.84, 22.27], [1.45, 4.31, 22.4], [-0.01, 5.47, 24.14], [2.91, 2.95, 24.29], [1.47, 4.12, 24.34], [0.05, 1.41, 25.15], [-4.35, 6.99, 26.19], [1.5, 4.2, 26.23], [2.92, 4.21, 27.28], [-4.36, 7.01, 28.39], [-2.78, 8.25, 28.18], [-2.86, 5.7, 28.17], [1.45, 6.75, 7.07], [-4.35, 4.31, 7.1], [0.0, 11.14, 7.33], [1.45, 8.33, 7.91], [0.0, 8.31, 8.92], [0.0, 11.17, 9.15], [-4.35, 5.52, 10.11], [0.0, 8.41, 10.81], [1.45, 9.57, 10.9], [1.45, 7.06, 11.0], [0.0, 8.25, 12.75], [2.9, 5.72, 12.88], [1.45, 6.89, 12.92], [0.0, 9.77, 13.69], [1.45, 9.72, 14.67], [1.45, 7.02, 14.78], [0.0, 6.97, 15.76], [-4.35, 4.23, 16.53], [0.0, 11.02, 16.57], [-2.9, 2.88, 16.7], [1.45, 9.67, 18.45], [1.45, 7.14, 18.58], [0.0, 8.32, 18.62], [-4.35, 5.59, 19.39], [0.0, 11.15, 20.37], [0.0, 8.44, 20.48], [1.45, 8.39, 21.46], [0.0, 5.66, 22.23], [1.45, 6.84, 22.27], [-4.35, 4.31, 22.4], [0.0, 11.11, 24.17], [-2.9, 2.99, 24.26], [1.44, 9.77, 24.34], [-0.04, 7.03, 24.99], [1.45, 6.98, 25.89], [-4.4, 4.27, 26.22], [-2.92, 4.24, 27.15], [1.45, 7.01, 27.65], [2.83, 8.27, 27.95], [2.88, 5.84, 28.03], [4.35, 6.75, 7.07], [-1.45, 4.31, 7.1], [-2.9, 5.53, 7.33], [-1.45, 2.72, 7.91], [2.9, 8.31, 8.92], [-2.9, 5.56, 9.15], [-1.45, 5.52, 10.11], [2.9, 8.41, 10.81], [-1.45, 3.97, 10.9], [-1.45, 1.45, 11.0], [2.9, 8.25, 12.75], [0.0, 0.11, 12.88], [4.35, 6.89, 12.92], [-2.9, 4.16, 13.69], [-1.45, 4.11, 14.67], [-1.45, 1.41, 14.78], [2.9, 6.97, 15.76], [-1.45, 4.23, 16.53], [-2.9, 5.41, 16.57], [0.0, 2.88, 16.7], [-1.45, 4.06, 18.45], [-1.45, 1.53, 18.58], [2.9, 8.32, 18.62], [-1.45, 5.59, 19.39], [-2.9, 5.54, 20.37], [-2.9, 2.83, 20.48], [-1.45, 2.78, 21.46], [2.9, 5.66, 22.23], [4.35, 6.84, 22.27], [-1.45, 4.31, 22.4], [-2.92, 5.5, 24.17], [0.02, 2.95, 24.3], [-1.44, 4.14, 24.32], [2.94, 7.03, 24.99], [4.35, 7.01, 26.03], [-1.45, 4.24, 26.19], [0.02, 4.2, 27.16], [-1.51, 1.48, 27.85], [-0.05, 2.72, 28.15], [-0.12, 0.17, 28.19], [-2.04, 8.13, 41.05], [-0.87, 5.89, 40.97], [-0.88, 5.88, 38.5], [-2.04, 8.13, 38.65], [-2.04, 8.13, 35.98], [-0.88, 5.89, 35.98], [-0.9, 5.89, 33.41], [-2.01, 8.13, 33.41], [-2.07, 8.2, 30.89], [-0.89, 5.92, 30.85], [1.45, 7.01, 41.05], [2.61, 4.77, 40.97], [2.61, 4.76, 38.5], [1.45, 7.01, 38.65], [1.44, 7.01, 35.98], [2.6, 4.76, 35.98], [2.59, 4.75, 33.44], [1.44, 7.01, 33.32], [1.44, 7.0, 30.89], [2.55, 4.78, 30.92], [-3.2, 4.76, 41.05], [-2.03, 2.52, 40.97], [-2.04, 2.52, 38.5], [-3.2, 4.76, 38.65], [-3.2, 4.76, 35.98], [-2.04, 2.52, 35.98], [-2.02, 2.52, 33.41], [-3.2, 4.74, 33.37], [-3.15, 4.78, 30.83], [-2.03, 2.48, 30.83], [0.29, 3.64, 41.05], [1.45, 1.4, 40.97], [1.45, 1.4, 38.5], [0.29, 3.64, 38.65], [0.28, 3.64, 35.98], [1.44, 1.4, 35.98], [1.44, 1.4, 33.37], [0.28, 3.66, 33.37], [0.23, 3.63, 30.83], [1.45, 1.4, 30.35], [4.93, 5.89, 41.05], [0.29, 9.25, 40.97], [0.29, 9.25, 38.5], [4.93, 5.89, 38.65], [4.93, 5.89, 35.98], [0.28, 9.25, 35.98], [0.3, 9.27, 33.43], [4.9, 5.88, 33.4], [4.96, 5.82, 30.89], [0.33, 9.24, 30.92]], "largest_force_eV_per_A": 0.05}, "run_times": ["structure search with the learned potential PET-MAD and D3 (210 atoms): 773 s on 16 vCPUs (AMD EPYC).", "r²SCAN+rVV10 potentials and edges of a bulk crystal in our DFT code (10 atoms): 5 s on 16 vCPUs (Intel Xeon).", "HSE06 band edges of a bulk crystal in our DFT code (10 atoms): 27 s on 16 vCPUs (Intel Xeon).", "r²SCAN+rVV10 relaxation of a slab in our DFT code, 3 runs (50 to 210 atoms): 326 to 3,804 s each on 16 vCPUs (AMD EPYC, Intel Xeon).", "r²SCAN+rVV10 single point of a slab in our DFT code, 2 runs (50 to 210 atoms): 188 to 1,556 s each on 16 vCPUs (AMD EPYC).", "r²SCAN+rVV10 relaxation of a slab in our DFT code (160 atoms): 80 s on 16 vCPUs (AMD EPYC).", "r²SCAN+rVV10 single point of a slab in our DFT code (160 atoms): 84 s on 16 vCPUs (AMD EPYC)."]}